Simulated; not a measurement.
{"formula": "Y2Ni2GaAl", "space_group": "Pm", "property": "orbital make-up of the electronic states", "method": {"name": "r²SCAN, with Löwdin's projections of the states", "program": "our DFT code", "known_error": "In our tests on 61 crystals, our DFT code and VASP agreed within 0.05 eV on a centre and 1 point on a share nine times in ten, but another choice of orbitals often changes a share by 10 to 60% of itself, and typically moves a centre by 0.1 eV, or by 0.3 for an early metal's d and 0.7 for a metal's p."}, "notes": ["Our DFT code projects the states on free atoms' orbitals, made orthogonal by Löwdin's method, and our own script averages over energy, so counts and shares are approximate.", "A shell's centre is the mean energy of the middle 80% of its filled states, over all its element's atoms, and its marks are the means around their 10% and 90% points. Its count includes its share of the bonds, so a formally empty shell has one too.", "Energies are from the Fermi level, and states are counted down to −12 eV, or −17 for Y 4d, Ga 4s, Ga 4p and Al 3p. A shell may have gaps between its marks, so its centre is a mean and needn't be a level. Weight in a distant band can pull a mark far out, and the centre too.", "Densities of states are of both spins, and are converged to about 5%, except beside narrow peaks and in dips. Those at the Fermi level are averaged over about 0.1 eV, so beside a steep edge they take in its tail.", "The rest of the states lies in shells that aren't named, such as most elements' outer s, or in no orbital, as between the atoms. Most metals' empty p shells aren't projected on, so their neighbours' counts and shares take in part of that weight.", "The d shell of Y is wide enough to take in part of the neighbours' states, so its weight in the filled states and at the Fermi level can be too high."], "values": {"filled_shells": {"Y 4d": {"electrons_per_atom": 2.2, "centre_eV": -2.24, "lower_mark_eV": -5.2, "upper_mark_eV": -0.3}, "Ni 3d": {"electrons_per_atom": 8.9, "centre_eV": -1.89, "lower_mark_eV": -2.7, "upper_mark_eV": -1.1}, "Ga 4s": {"electrons_per_atom": 1.2, "centre_eV": -6.57, "lower_mark_eV": -8.6, "upper_mark_eV": -2.7}, "Ga 4p": {"electrons_per_atom": 2.4, "centre_eV": -2.58, "lower_mark_eV": -5.7, "upper_mark_eV": -0.4}, "Al 3p": {"electrons_per_atom": 2.3, "centre_eV": -2.65, "lower_mark_eV": -6.0, "upper_mark_eV": -0.4}}, "states_at_the_fermi_level_per_eV_per_atom": 0.77, "mean_states_per_eV_per_atom_in_ranges_from_the_fermi_level": {"−1.5 to 0 eV": 0.72, "−0.3 to 0 eV": 0.71, "0 to 0.3 eV": 0.72, "0 to 1.5 eV": 0.48}, "shares_at_the_fermi_level_percent": {"Y 4d": 37, "Ni 3d": 22, "Ga 4p": 15, "Al 3p": 14, "Ga 4s": 1, "the rest": 11}, "states_at_the_fermi_level_per_eV_per_atom_of_its_element": {"Y 4d": 0.85, "Ni 3d": 0.51, "Ga 4s": 0.03, "Ga 4p": 0.67, "Al 3p": 0.65}}, "structure": {"cell": {"a": 6.975, "b": 3.826, "c": 12.036, "beta": 90.15}, "sites": [["Y", "1a", 0, 0, 0], ["Y", "1a", 0.0032, 0, 0.4152], ["Y", "1a", 0.1298, 0, 0.7056], ["Y", "1a", 0.4997, 0, 0.9129], ["Y", "1a", 0.5082, 0, 0.5016], ["Y", "1a", 0.6321, 0, 0.2066], ["Ni", "1a", 0.2143, 0, 0.2074], ["Ni", "1a", 0.7141, 0, 0.7074], ["Ni", "1b", 0.2055, 0.5, 0.8757], ["Ni", "1b", 0.2161, 0.5, 0.5379], ["Ni", "1b", 0.7064, 0.5, 0.0375], ["Ni", "1b", 0.7092, 0.5, 0.3733], ["Ga", "1b", 0.4722, 0.5, 0.7071], ["Ga", "1b", 0.8359, 0.5, 0.5873], ["Ga", "1b", 0.9742, 0.5, 0.2079], ["Al", "1b", 0.3279, 0.5, 0.0905], ["Al", "1b", 0.3315, 0.5, 0.3248], ["Al", "1b", 0.8272, 0.5, 0.8223]], "relaxed_in": "r²SCAN", "starting_structure": "a guess, made by putting other elements into another crystal's structure, and relaxing or resizing it with learned potentials"}, "ground_state": {"method": "r²SCAN", "program": "our DFT code", "energy_above_hull_meV_per_atom": 20, "magnetic_order": "none"}, "notes_on_the_results": {"notes": ["Within 1.5 eV of the Fermi level the density of states, per eV and atom and averaged over about 0.1 eV, is highest (1.51) at the lower end of that range. Within 1.5 eV of the Fermi level it is lowest (0.32) at +0.95 eV."]}, "run_times": {"this_property": ["Our DFT code, r²SCAN single point with density of states (18 atoms, 135 k-points, 1,020-point k-mesh for the density of states): 2.8 min on 16 vCPUs (AMD EPYC)."]}}